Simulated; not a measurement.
{"formula": "K4BaF6", "space_group": "R-3c", "property": "effective masses", "method": {"name": "r²SCAN without spin–orbit coupling or phonons, as the bare bands' conductivity masses, averaged over each edge's carriers at 300 K", "program": "The DFT code and BoltzTraP2 26.3.1", "known_error": "We have no test on bands as narrow as its holes', whose masses depend strongly on the functional, and whose real carriers often hop as small polarons, while in our tests the electrons' masses of 12 semiconductors were 8% off HSE06's."}, "notes": ["A carrier's mass is the harmonic mean over directions.", "The distance to the next band is the least at one k-point, among the states within 0.1 eV of the edge.", "A density-of-states mass gives the effective density of states at 300 K, and can lie under the conductivity mass where a band isn't parabolic.", "The remaining notes are on the crystal's structure and ground state.", "The gap of a halide in r²SCAN is typically 25 to 35% too narrow, by our tests."], "values": {"electron_mass_mₑ": 0.58, "electron_masses_by_direction_mₑ": {"in the ab plane": 0.57, "along c": 0.62}, "electron_density_of_states_mass_mₑ": 0.58, "effective_density_of_conduction_states_at_300_K_per_cm3": 1.1e+19, "conduction_bottom_at": "Γ", "distance_to_the_next_conduction_band_eV": 1.89, "hole_mass_mₑ": 8.8, "hole_masses_by_direction_mₑ": {"in the ab plane": 8.9, "along c": 8.7}, "hole_density_of_states_mass_mₑ": 6.9, "effective_density_of_valence_states_at_300_K_per_cm3": 4.5e+20, "valence_top_at": "Γ", "distance_to_the_next_valence_band_eV": 0.0}, "structure": {"cell": {"a": 10.868, "c": 13.411}, "sites": [["K", "6a", 0, 0, 0.25], ["K", "18e", 0.3461, 0, 0.25], ["Ba", "6b", 0, 0, 0], ["F", "36f", 0.0354, 0.1982, 0.3853]], "relaxed_in": "r²SCAN", "starting_structure": "a guess, made by putting other elements into a known structure and scaling its cell"}, "ground_state": {"method": "r²SCAN", "program": "dft", "energy_above_hull_meV_per_atom": 136, "magnetic_order": "none"}, "run_times": {"this_property": ["r²SCAN single point with band energies, 5 runs (22 atoms, 3×3×3 k-mesh): from 4 s (bands at 19 k-points) to 79 s (bands at 320 k-points) on 16 vCPUs, summing to 2.2 min.", "BoltzTraP2, band interpolation and Boltzmann transport (22 atoms, 11 bands, 152 irreducible k-points): 4 s on 4 vCPUs (Intel Xeon).", "Together these used 36 vCPU-minutes."]}}